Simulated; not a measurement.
{"material": "Pnma GeS(001) on Pc Ag₂ZnSiO₄(010)", "family": "junctions of semiconductors and insulators", "design": {"substrate": "Ag2ZnSiO4", "film": "GeS", "fit": 1}, "method": "One abrupt interface between two stoichiometric slabs in vacuum, at 0 K, with the film strained to the substrate. Indices are on the axes of each space group's standard setting. Each crystal was relaxed beforehand in r²SCAN+rVV10 in VASP. The learned potential PET-MAD ranked its faces and endings, and with D3 chose the arrangement, and but for magnetic metals and some other magnets set the film's thinning and inner displacements and each slab's far face, which DFT holds as they are. r²SCAN+rVV10 in our DFT code (PAW, 480 eV, dipole correction) relaxed up to 6 Å on each side of the interface, and the same atoms of each slab alone, for up to three pairs of endings. The values are those of the pair with the highest work of separation less the cost of its two cuts, which is the potential's less what the bare slabs gain in DFT. Band edges are those of the unstrained bulk crystals in HSE06, plus any spin–orbit shift from r²SCAN in VASP, lined up by the atoms' potentials in each slab's middle, and followed to the interface along any field there.", "check_against_measurements": {"summary": "The valence offsets were compared with published measurements on 103 pairs, whatever face was measured, and the conduction offsets on 40, many of them derived from measured gaps. They were 0.91 and 0.93 eV off (root mean square). Half of the valence offsets were within 0.38 eV, but 19 missed by over 1 eV, and the worst by 3.9 eV. Sorted afterwards, those with a face that is said to be made neutral by a partly filled plane, or with a warning of a field, did no better than predicting no change, and those with a gap of over 6 eV were about 1.2 eV off. The work and the dipole are unchecked. About a fifth of the library was added after this comparison: most of its magnets, ordered alloys and semimetals, every crystal of over 24 atoms, and those with Pr, Nd or a noble gas.", "properties": {"valence offset": {"bar": "missed, with a mean error in a change of 0.92 eV, against a bar of 0.35 and 1.76 for predicting no change", "least_change_taken_as_resolved": "0.95 eV"}, "conduction offset": {"bar": "missed, with a mean error in a change of 0.70 eV, against a bar of 0.35 and 1.42 for predicting no change", "least_change_taken_as_resolved": "0.95 eV"}}}, "warnings": ["Nothing tests how far the two crystals would react in time, or whether this interface could be grown. Other faces, endings or oxygen contents can give very different values."], "substrate": {"formula": "Ag2ZnSiO4", "space_group": "Pc", "lattice_lengths_A": [5.418, 5.459, 8.739], "face": "(010)", "cells_in_the_ending": 1, "outer_planes_before_relaxing": "AgZnO, O at 0.3 Å, AgSiO at 0.8 Å, O at 1.4 Å", "on_the_relaxed_bare_face": "each element's outermost atom lies at a depth of 0.0 Å for O, 0.4 Å for Ag, 0.7 Å for Zn and 0.8 Å for Si", "hse06_gap_eV": 2.18, "r2scan_rvv10_gap_without_spin_orbit_coupling_eV": 0.99, "spin_orbit_coupling_included": true, "bare_ionisation_energy_eV": 6.98, "bare_electron_affinity_eV": 4.81}, "film": {"formula": "GeS", "space_group": "Pnma", "lattice_lengths_A": [10.519, 3.602, 4.409], "face": "(001)", "cells_in_the_ending": 1, "outer_planes_before_relaxing": "Ge, S₂ at 1.6 Å, Ge at 2.2 Å", "on_the_relaxed_bare_face": "each element's outermost atom lies at a depth of 0.0 Å for Ge and 1.2 Å for S", "note": "The lattice lengths are the unstrained crystal's, and the bare levels the strained film's.", "hse06_gap_eV": 1.69, "r2scan_rvv10_gap_without_spin_orbit_coupling_eV": 1.3, "spin_orbit_coupling_included": true, "bare_ionisation_energy_eV": 5.14, "bare_electron_affinity_eV": 3.45}, "fit": "2 cells of GeS(001) on 2 of Ag₂ZnSiO₄(010), with [010] along [101], in 75.3 Å² and 240 atoms; the film is strained by +3.1% and −3.7% in the plane and +1.0% along its normal", "values": {"valence_offset_eV": 1.36, "conduction_offset_eV": 0.87, "work_of_separation_J_per_m2": 0.86, "shortest_distance_across_A": 1.85, "interface_dipole_eV": -0.48, "alignment": "staggered (type II), with the lower conduction edge in Ag₂ZnSiO₄ and the higher valence edge in GeS"}, "standard_errors": {}, "definitions": {"valence_offset_eV": "The film's valence edge less the substrate's.", "conduction_offset_eV": "The film's conduction edge less the substrate's.", "work_of_separation_J_per_m2": "The energy to part the interface into two relaxed slabs, with the film still strained.", "shortest_distance_across_A": "The shortest distance between an atom of the substrate and one of the film.", "interface_dipole_eV": "How far joining raises the film's levels against the substrate's, from where a common vacuum level puts them."}, "search": ["the learned potential PET-MAD, with D3's dispersion, relaxed 32 placings, and has a work of separation of 0.81 J/m² for this one", "Ag₂ZnSiO₄ ends, before relaxing and in one cell of its face, in AgZnO, O at 0.3 Å, AgSiO at 0.8 Å, O at 1.4 Å", "GeS ends, before relaxing and in one cell of its face, in Ge, S₂ at 1.6 Å, Ge at 2.2 Å"], "other_endings": [], "bonding": "shortest distance across 1.85 Å (Ge–O, the film's atom first); contacts within 1.17 times their covalent radii and 0.7 Å of both atoms' shortest: Ge–O 2.7 per nm² at 1.85–1.97 Å, S–Zn 1.3 per nm² at 2.35 Å, S–Ag 1.3 per nm² at 2.43 Å, Ge–Ag 1.3 per nm² at 2.43 Å, Ge–Zn 1.3 per nm² at 2.59 Å", "structure": {"cell_A": [[-0.117, 6.947, 0.0], [-10.837, 0.0, 0.0], [0.0, 0.0, 64.0]], "symbols": "O Zn Ag O O Ag Si O O Si Ag O O Ag Zn O O Zn Ag O O Ag Si O O Si Ag O O Ag Zn O O Zn Ag O O Ag Si O O Si Ag O O Ag Zn O O Zn Ag O O Ag Si O O Si Ag O O Ag Zn O O Zn Ag O O Ag Si O O Si Ag O O Ag Zn O O Zn Ag O O Ag Si O O Si Ag O O Ag Zn O O Zn Ag O O Ag Si O O Si Ag O O Ag Zn O O Zn Ag O O Ag Si O O Si Ag O O Ag Zn O O Zn Ag O O Ag Si O O Si Ag O O Ag Zn O O Zn Ag O O Ag Si O O Si Ag O O Ag Zn O Ge S S Ge Ge S S Ge Ge S S Ge Ge S S Ge Ge S S Ge Ge S S Ge Ge S S Ge Ge S S Ge Ge S S Ge Ge S S Ge Ge S S Ge Ge S S Ge Ge S S Ge Ge S S Ge Ge S S Ge Ge S S Ge Ge S S Ge Ge S S Ge Ge S S Ge Ge S S Ge", "substrate_atoms": 160, "positions_from_the_learned_potential_A": [[-3.16, 6.5, 7.18], [-5.26, 3.64, 7.9], [-5.2, 0.05, 7.64], [-3.44, 3.81, 7.53], [-1.09, 5.03, 7.91], [-2.79, 1.66, 7.68], [-2.71, 5.21, 8.03], [-0.48, 2.0, 8.63], [-3.14, 5.39, 9.62], [-5.43, 1.7, 10.19], [-10.89, 5.24, 10.35], [-3.83, 1.45, 10.29], [-0.81, 0.39, 10.72], [-2.72, 3.42, 10.72], [-2.83, 6.92, 10.77], [-0.41, 3.04, 11.05], [-3.17, 6.5, 12.66], [-5.45, 3.46, 12.91], [-5.47, 6.92, 12.96], [-3.54, 3.85, 12.98], [-1.15, 4.94, 13.44], [-2.76, 1.72, 13.46], [-2.76, 5.18, 13.54], [-0.44, 1.95, 14.07], [-3.21, 5.43, 15.1], [-5.41, 1.7, 15.62], [-0.11, 5.2, 15.71], [-3.8, 1.47, 15.72], [-0.78, 0.38, 16.18], [-2.7, 3.45, 16.21], [-2.8, 6.93, 16.25], [-0.41, 3.03, 16.5], [-3.17, 6.5, 18.12], [-5.45, 3.46, 18.37], [-5.47, 6.92, 18.42], [-3.54, 3.85, 18.44], [-1.15, 4.94, 18.9], [-2.76, 1.72, 18.92], [-2.76, 5.18, 19.0], [-0.44, 1.95, 19.53], [-3.21, 5.43, 20.56], [-5.41, 1.7, 21.08], [-0.11, 5.2, 21.17], [-3.8, 1.47, 21.18], [-0.78, 0.38, 21.64], [-2.7, 3.45, 21.67], [-2.8, 6.93, 21.71], [-0.41, 3.03, 21.96], [-3.17, 6.5, 23.58], [-5.45, 3.46, 23.83], [-5.47, 6.92, 23.87], [-3.54, 3.85, 23.9], [-1.15, 4.94, 24.36], [-2.76, 1.72, 24.37], [-2.76, 5.18, 24.46], [-0.44, 1.95, 24.99], [-3.21, 5.43, 26.01], [-5.41, 1.7, 26.54], [-0.11, 5.2, 26.63], [-3.8, 1.47, 26.64], [-0.78, 0.38, 27.1], [-2.7, 3.45, 27.13], [-2.8, 6.93, 27.17], [-0.41, 3.03, 27.42], [-3.17, 6.45, 29.02], [-5.45, 3.42, 29.26], [-5.29, 0.04, 29.26], [-3.57, 3.85, 29.42], [-1.16, 4.92, 29.84], [-2.69, 1.73, 29.69], [-2.76, 5.16, 29.95], [-0.4, 1.9, 30.37], [-3.19, 5.48, 31.5], [-5.39, 1.82, 31.88], [-0.13, 5.32, 32.34], [-3.79, 1.64, 31.92], [-0.77, 0.48, 32.57], [-2.29, 3.55, 33.59], [-2.63, 0.17, 32.44], [-0.4, 3.16, 32.72], [-8.58, 6.5, 7.18], [-10.68, 3.64, 7.9], [-10.62, 0.05, 7.64], [-8.86, 3.81, 7.53], [-6.5, 5.03, 7.91], [-8.21, 1.66, 7.68], [-8.13, 5.21, 8.03], [-5.9, 2.0, 8.63], [-8.56, 5.39, 9.62], [-10.85, 1.7, 10.19], [-5.47, 5.24, 10.35], [-9.25, 1.45, 10.29], [-6.23, 0.39, 10.72], [-8.14, 3.42, 10.72], [-8.25, 6.92, 10.77], [-5.83, 3.04, 11.05], [-8.59, 6.5, 12.66], [-10.87, 3.46, 12.91], [-10.89, 6.92, 12.96], [-8.96, 3.85, 12.98], [-6.57, 4.94, 13.44], [-8.18, 1.72, 13.46], [-8.18, 5.18, 13.54], [-5.86, 1.95, 14.07], [-8.63, 5.43, 15.1], [-10.83, 1.7, 15.62], [-5.53, 5.2, 15.71], [-9.22, 1.47, 15.72], [-6.19, 0.38, 16.18], [-8.12, 3.45, 16.21], [-8.22, 6.93, 16.25], [-5.82, 3.03, 16.5], [-8.59, 6.5, 18.12], [-10.87, 3.46, 18.37], [-10.89, 6.92, 18.42], [-8.96, 3.85, 18.44], [-6.57, 4.94, 18.9], [-8.18, 1.72, 18.92], [-8.18, 5.18, 19.0], [-5.86, 1.95, 19.53], [-8.63, 5.43, 20.56], [-10.83, 1.7, 21.08], [-5.53, 5.2, 21.17], [-9.22, 1.47, 21.18], [-6.19, 0.38, 21.64], [-8.12, 3.45, 21.67], [-8.22, 6.93, 21.71], [-5.82, 3.03, 21.96], [-8.59, 6.5, 23.58], [-10.87, 3.46, 23.83], [-10.89, 6.92, 23.87], [-8.96, 3.85, 23.9], [-6.57, 4.94, 24.36], [-8.18, 1.72, 24.37], [-8.18, 5.18, 24.46], [-5.86, 1.95, 24.99], [-8.63, 5.43, 26.01], [-10.83, 1.7, 26.54], [-5.53, 5.2, 26.63], [-9.22, 1.47, 26.64], [-6.19, 0.38, 27.1], [-8.12, 3.45, 27.13], [-8.22, 6.93, 27.17], [-5.82, 3.03, 27.42], [-8.55, 6.56, 29.06], [-10.88, 3.47, 29.3], [-10.88, 6.84, 29.34], [-9.01, 3.98, 29.51], [-6.55, 4.95, 29.68], [-8.35, 1.8, 29.72], [-8.13, 5.27, 29.97], [-6.02, 1.93, 30.41], [-8.31, 5.59, 31.57], [-10.82, 1.79, 31.96], [-5.46, 5.34, 31.7], [-9.19, 1.58, 32.05], [-6.07, 0.54, 32.75], [-8.41, 3.72, 32.89], [-8.15, 0.16, 32.8], [-5.79, 3.17, 32.74], [-1.04, 6.94, 56.82], [-10.85, 5.21, 55.51], [-3.13, 6.92, 55.56], [-8.41, 5.23, 55.04], [-2.82, 5.19, 53.93], [-8.58, 0.01, 53.43], [-5.22, 5.17, 53.39], [-0.25, 6.92, 52.69], [-5.59, 6.9, 51.77], [-10.71, 5.19, 51.08], [-3.25, 6.94, 51.0], [-8.34, 5.19, 50.43], [-2.92, 5.2, 49.38], [-8.66, 6.93, 48.81], [-5.32, 5.19, 48.76], [-0.22, 6.91, 48.2], [-5.64, 6.92, 47.14], [-10.73, 5.18, 46.58], [-3.25, 6.94, 46.54], [-8.34, 5.19, 45.97], [-2.92, 5.2, 44.92], [-8.66, 6.93, 44.35], [-5.32, 5.19, 44.31], [-0.22, 6.91, 43.74], [-5.64, 6.92, 42.69], [-10.73, 5.18, 42.12], [-3.25, 6.94, 42.09], [-8.34, 5.19, 41.52], [-2.92, 5.2, 40.47], [-8.66, 6.92, 39.88], [-5.28, 5.18, 39.83], [-0.12, 0.01, 39.31], [-5.57, 6.87, 38.15], [-10.82, 5.2, 37.7], [-3.13, 6.92, 37.6], [-8.35, 5.22, 36.45], [-2.03, 5.21, 36.29], [-9.14, 6.9, 34.98], [-5.88, 5.23, 35.13], [-4.8, 6.9, 34.03], [-0.98, 3.46, 56.82], [-10.79, 1.74, 55.51], [-3.07, 3.44, 55.56], [-8.35, 1.75, 55.04], [-2.76, 1.72, 53.93], [-8.64, 3.48, 53.43], [-5.16, 1.7, 53.39], [-0.19, 3.45, 52.69], [-5.53, 3.43, 51.77], [-10.65, 1.72, 51.08], [-3.19, 3.47, 51.0], [-8.28, 1.72, 50.43], [-2.87, 1.73, 49.38], [-8.6, 3.45, 48.81], [-5.26, 1.72, 48.76], [-0.16, 3.44, 48.2], [-5.58, 3.45, 47.14], [-10.67, 1.71, 46.58], [-3.19, 3.47, 46.54], [-8.28, 1.72, 45.97], [-2.87, 1.73, 44.92], [-8.6, 3.45, 44.35], [-5.26, 1.72, 44.31], [-0.16, 3.44, 43.74], [-5.58, 3.45, 42.69], [-10.67, 1.71, 42.12], [-3.19, 3.47, 42.09], [-8.28, 1.72, 41.52], [-2.87, 1.73, 40.47], [-8.59, 3.46, 39.87], [-5.22, 1.71, 39.74], [-0.16, 3.37, 39.27], [-5.52, 3.48, 38.16], [-10.72, 1.67, 37.62], [-3.06, 3.49, 37.58], [-8.45, 1.69, 36.55], [-2.69, 1.75, 36.03], [-9.15, 3.45, 35.21], [-5.14, 1.74, 35.49], [-4.65, 3.59, 34.13]], "relaxed_positions_A": [[-3.16, 6.5, 7.18], [-5.26, 3.64, 7.9], [-5.2, 0.05, 7.64], [-3.44, 3.81, 7.53], [-1.09, 5.03, 7.91], [-2.79, 1.66, 7.68], [-2.71, 5.21, 8.03], [-0.48, 2.0, 8.63], [-3.14, 5.39, 9.62], [-5.43, 1.7, 10.19], [-10.89, 5.24, 10.35], [-3.83, 1.45, 10.29], [-0.81, 0.39, 10.72], [-2.72, 3.42, 10.72], [-2.83, 6.92, 10.77], [-0.41, 3.04, 11.05], [-3.17, 6.5, 12.66], [-5.45, 3.46, 12.91], [-5.47, 6.92, 12.96], [-3.54, 3.85, 12.98], [-1.15, 4.94, 13.44], [-2.76, 1.72, 13.46], [-2.76, 5.18, 13.54], [-0.44, 1.95, 14.07], [-3.21, 5.43, 15.1], [-5.41, 1.7, 15.62], [-0.11, 5.2, 15.71], [-3.8, 1.47, 15.72], [-0.78, 0.38, 16.18], [-2.7, 3.45, 16.21], [-2.8, 6.93, 16.25], [-0.41, 3.03, 16.5], [-3.17, 6.5, 18.12], [-5.45, 3.46, 18.37], [-5.47, 6.92, 18.42], [-3.54, 3.85, 18.44], [-1.15, 4.94, 18.9], [-2.76, 1.72, 18.92], [-2.76, 5.18, 19.0], [-0.44, 1.95, 19.53], [-3.21, 5.43, 20.56], [-5.41, 1.7, 21.08], [-0.11, 5.2, 21.17], [-3.8, 1.47, 21.18], [-0.78, 0.38, 21.64], [-2.7, 3.45, 21.67], [-2.8, 6.93, 21.71], [-0.41, 3.03, 21.96], [-3.17, 6.5, 23.58], [-5.45, 3.46, 23.83], [-5.47, 6.92, 23.87], [-3.54, 3.85, 23.9], [-1.15, 4.94, 24.36], [-2.76, 1.72, 24.37], [-2.76, 5.18, 24.46], [-0.44, 1.95, 24.99], [-3.21, 5.43, 26.01], [-5.41, 1.7, 26.54], [-0.11, 5.2, 26.63], [-3.8, 1.47, 26.64], [-0.78, 0.38, 27.1], [-2.7, 3.45, 27.13], [-2.8, 6.93, 27.17], [-0.41, 3.03, 27.42], [-3.16, 6.47, 29.03], [-5.45, 3.42, 29.27], [-5.26, 0.05, 29.27], [-3.57, 3.86, 29.4], [-1.16, 4.91, 29.83], [-2.67, 1.75, 29.72], [-2.76, 5.17, 29.95], [-0.38, 1.87, 30.35], [-3.18, 5.48, 31.5], [-5.41, 1.82, 31.88], [-0.14, 5.33, 32.36], [-3.81, 1.64, 31.88], [-0.79, 0.48, 32.56], [-2.3, 3.59, 33.56], [-2.66, 0.17, 32.47], [-0.42, 3.16, 32.67], [-8.58, 6.5, 7.18], [-10.68, 3.64, 7.9], [-10.62, 0.05, 7.64], [-8.86, 3.81, 7.53], [-6.5, 5.03, 7.91], [-8.21, 1.66, 7.68], [-8.13, 5.21, 8.03], [-5.9, 2.0, 8.63], [-8.56, 5.39, 9.62], [-10.85, 1.7, 10.19], [-5.47, 5.24, 10.35], [-9.25, 1.45, 10.29], [-6.23, 0.39, 10.72], [-8.14, 3.42, 10.72], [-8.25, 6.92, 10.77], [-5.83, 3.04, 11.05], [-8.59, 6.5, 12.66], [-10.87, 3.46, 12.91], [-10.89, 6.92, 12.96], [-8.96, 3.85, 12.98], [-6.57, 4.94, 13.44], [-8.18, 1.72, 13.46], [-8.18, 5.18, 13.54], [-5.86, 1.95, 14.07], [-8.63, 5.43, 15.1], [-10.83, 1.7, 15.62], [-5.53, 5.2, 15.71], [-9.22, 1.47, 15.72], [-6.19, 0.38, 16.18], [-8.12, 3.45, 16.21], [-8.22, 6.93, 16.25], [-5.82, 3.03, 16.5], [-8.59, 6.5, 18.12], [-10.87, 3.46, 18.37], [-10.89, 6.92, 18.42], [-8.96, 3.85, 18.44], [-6.57, 4.94, 18.9], [-8.18, 1.72, 18.92], [-8.18, 5.18, 19.0], [-5.86, 1.95, 19.53], [-8.63, 5.43, 20.56], [-10.83, 1.7, 21.08], [-5.53, 5.2, 21.17], [-9.22, 1.47, 21.18], [-6.19, 0.38, 21.64], [-8.12, 3.45, 21.67], [-8.22, 6.93, 21.71], [-5.82, 3.03, 21.96], [-8.59, 6.5, 23.58], [-10.87, 3.46, 23.83], [-10.89, 6.92, 23.87], [-8.96, 3.85, 23.9], [-6.57, 4.94, 24.36], [-8.18, 1.72, 24.37], [-8.18, 5.18, 24.46], [-5.86, 1.95, 24.99], [-8.63, 5.43, 26.01], [-10.83, 1.7, 26.54], [-5.53, 5.2, 26.63], [-9.22, 1.47, 26.64], [-6.19, 0.38, 27.1], [-8.12, 3.45, 27.13], [-8.22, 6.93, 27.17], [-5.82, 3.03, 27.42], [-8.55, 6.58, 29.06], [-10.87, 3.47, 29.3], [-10.88, 6.81, 29.34], [-9.0, 3.99, 29.48], [-6.54, 4.97, 29.63], [-8.35, 1.82, 29.73], [-8.12, 5.28, 29.95], [-6.05, 1.93, 30.41], [-8.26, 5.58, 31.55], [-10.83, 1.78, 31.95], [-5.45, 5.34, 31.67], [-9.2, 1.57, 32.04], [-6.08, 0.54, 32.75], [-8.43, 3.74, 32.88], [-8.17, 0.14, 32.81], [-5.8, 3.18, 32.73], [-1.02, 6.93, 56.81], [-10.84, 5.21, 55.5], [-3.12, 6.91, 55.55], [-8.39, 5.22, 55.03], [-2.8, 5.18, 53.92], [-8.57, 0.0, 53.42], [-5.21, 5.16, 53.38], [-0.24, 6.91, 52.68], [-5.57, 6.9, 51.76], [-10.7, 5.18, 51.07], [-3.24, 6.94, 50.99], [-8.32, 5.19, 50.42], [-2.91, 5.2, 49.37], [-8.64, 6.92, 48.8], [-5.3, 5.18, 48.75], [-0.2, 6.91, 48.19], [-5.63, 6.92, 47.14], [-10.72, 5.18, 46.57], [-3.24, 6.94, 46.53], [-8.32, 5.19, 45.96], [-2.91, 5.2, 44.91], [-8.64, 6.92, 44.34], [-5.3, 5.18, 44.3], [-0.2, 6.91, 43.73], [-5.63, 6.92, 42.68], [-10.72, 5.18, 42.12], [-3.24, 6.94, 42.08], [-8.32, 5.19, 41.51], [-2.91, 5.2, 40.46], [-8.64, 6.92, 39.88], [-5.27, 5.18, 39.83], [-0.08, 0.01, 39.3], [-5.57, 6.86, 38.14], [-10.78, 5.2, 37.66], [-3.12, 6.92, 37.6], [-8.45, 5.2, 36.45], [-2.07, 5.21, 36.28], [-9.23, 6.87, 34.94], [-5.91, 5.23, 35.12], [-4.83, 6.91, 34.05], [-0.97, 3.46, 56.81], [-10.78, 1.73, 55.5], [-3.06, 3.44, 55.55], [-8.34, 1.75, 55.03], [-2.75, 1.71, 53.92], [-8.63, 3.48, 53.42], [-5.15, 1.69, 53.38], [-0.18, 3.44, 52.68], [-5.52, 3.42, 51.76], [-10.64, 1.71, 51.07], [-3.18, 3.46, 50.99], [-8.26, 1.71, 50.42], [-2.85, 1.72, 49.37], [-8.59, 3.45, 48.8], [-5.24, 1.71, 48.75], [-0.14, 3.43, 48.19], [-5.57, 3.44, 47.14], [-10.66, 1.7, 46.57], [-3.18, 3.46, 46.53], [-8.26, 1.71, 45.96], [-2.85, 1.72, 44.91], [-8.59, 3.45, 44.34], [-5.24, 1.71, 44.3], [-0.14, 3.43, 43.73], [-5.57, 3.44, 42.68], [-10.66, 1.7, 42.12], [-3.18, 3.46, 42.08], [-8.26, 1.71, 41.51], [-2.85, 1.72, 40.46], [-8.57, 3.45, 39.86], [-5.22, 1.7, 39.73], [-0.11, 3.37, 39.25], [-5.52, 3.48, 38.16], [-10.68, 1.66, 37.6], [-3.05, 3.48, 37.58], [-8.44, 1.67, 36.47], [-2.69, 1.74, 36.02], [-9.22, 3.43, 35.16], [-5.18, 1.74, 35.51], [-4.67, 3.59, 34.14]], "largest_force_eV_per_A": 0.068}, "run_times": ["structure search with the learned potential PET-MAD and D3 (240 atoms): 894 s on 16 vCPUs (AMD EPYC).", "r²SCAN+rVV10 potentials and edges of a bulk crystal in our DFT code, 2 runs (8 to 16 atoms): 6 to 14 s each on 16 vCPUs (Intel Xeon).", "HSE06 band edges of a bulk crystal in our DFT code, 2 runs (8 to 16 atoms): 6 to 18 s each on 16 vCPUs (AMD EPYC).", "r²SCAN+rVV10 relaxation of a slab in our DFT code, 3 runs (80 to 240 atoms): 87 to 1,192 s each on 16 vCPUs (Intel Xeon).", "r²SCAN+rVV10 single point of a slab in our DFT code, 3 runs (80 to 240 atoms): 68 to 756 s each on 16 vCPUs (Intel Xeon)."]}